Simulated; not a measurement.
{"reaction": "Ru(PhEt)(chd) + OH → Ru(cyclo[C(CH2CH2)CHCHCHCHCH])(chd) + H2O", "what": "Abstraction in the gas: OH takes H from C.", "abbreviations": {"PhEt": "ethylbenzene, C8H10", "chd": "1,3-cyclohexadiene, C6H8"}, "about": "One reaction of two uncharged molecules in the gas. The first is a precursor for atomic layer or chemical vapour deposition, a fragment of one or the product of its earlier exchanges, and the other a co-reactant, etchant, by-product or radical that it may meet. Such reactions run where doses overlap, and are only analogues of those on a surface. The reaction was listed by rule, so the same pair may react faster in another way, and its molecules may never have been made. Each is taken as a monomer, though some, such as BH3 and many of Al's, dimerise. Formulas show which atoms are joined, and no multiple bonds.", "method": {"program": "PySCF 2.15.1, in Gaussian basis sets with density fitting. Elements beyond Kr have scalar-relativistic core potentials, and lighter ones no relativity.", "search": "The learned potential OrbMol-v2 searched each molecule's shapes, conformers and spins. It sought the path from random guesses with the bonds half made, and by drawing the free molecules together, and followed each saddle down on both sides. Isomers of one complex are taken to interconvert freely.", "structures": "The lowest few forms of each molecule and the lowest path's saddles were relaxed in ωB97X-D3(BJ), in def2-TZVP with def2-SVP on C and H. So were that path's intermediates, and the reactants' complex and the deepest one where the potential binds them by over 34 kJ/mol, in one whole spin. That functional also gave the harmonic vibrations (by finite differences), the dipoles, the Mayer bond orders and the Hirshfeld charges, whose free atoms are spherical, spin-restricted Hartree–Fock ones.", "energies": "Single points on those structures in def2-TZVPD, with no counterpoise correction. ωB97M-V is the main method, and each molecule has the spin that is lowest in it. Open shells are unrestricted, and so is a singlet saddle, pair's complex or molecule with a partly filled d shell, where ωB97X-D3(BJ) finds that lower. Those states were tested for stability only in that functional, from which the others start. The d⁰ molecules of Cr, Ru and Os were tested too, unless a doubt says otherwise, but are taken as open shells only where all four functionals prefer that by 8 kJ/mol or more, since exact exchange favours it. Other singlet molecules are restricted and untested. r²SCAN has no exact exchange, and usually puts barriers too low. Spin–orbit coupling is left out, but for the levels of free O, OH and halogen atoms, which are from separate first-order PBE0 runs in our DFT code.", "thermal_terms": "Ideal gases at 1 bar, of rigid rotors with unscaled harmonic vibrations, each in one conformer. The entropy of modes under about 100 cm⁻¹ is damped by Grimme's formula. All the methods share these terms.", "rates": "Transition-state theory from the free reactants over each saddle, with Eckart's tunnelling. That is in series with their meeting, as hard spheres 5 Å across, and with the products' parting, by detailed balance with such a meeting (or for a single product, with its falling apart at kT/h). They're forward rates, in the limit of high pressure, with any complex in a steady state. An error of 10 kJ/mol changes one eightfold at 300 °C. The shared entropies' error can be tenfold too, and isn't in the spread."}, "known_errors": ["Against measurements on small molecules, ωB97M-V missed three of our five marks. Its reaction enthalpies are off by 7 kJ/mol on average (8%) in 27 cases with no transition metal, which passed, and by 20 (24%) in 14 with one, which missed. Its 16 rates of abstraction are off threefold on average, which passed. Its 12 other rates are off twentyfold, and their changes between like cases by 106%, which missed. The worst are its only two of transition metals: Ti(NMe2)4 with NH3 is ten million times too slow, for no known reason, and Fe(CO)4 with H2, which changes spin, 20,000 times too fast. Its 20 activation energies are off by 7 kJ/mol (42%), which missed. In that order CCSD(T), which lacks that Ti case, is off by 6%, 16%, elevenfold, eightfold and 21%. Four more cases have no calculated rate. Nearly all the rates are of silanes and germanes, and none is of Mo, W, Ru, Rh or Ir, nor of an exchange between centres, a silylation, an addition to an oxo or a transfer of O.", "In 47 random cases with a rate, most of them small, a separate search from other random starts gave one over ten times higher in 1 (2%), by 300,000 times, and over ten times lower in 2.", "DFT refines only the potential's lowest saddle for a stage, unless that fails. "], "molecules": {"Ru(PhEt)(chd)": {"spin": "singlet", "reacting_bonds": ["C–H 1.10 Å, order 0.97"], "charges_e": ["Ru +0.32", "C -0.12"], "dipole_D": 2.2, "symmetry_number": 1}, "OH": {"spin": "doublet", "dipole_D": 1.75, "symmetry_number": 1}, "Ru(cyclo[C(CH2CH2)CHCHCHCHCH])(chd)": {"spin": "doublet", "charges_e": ["Ru +0.32"], "dipole_D": 2.19, "symmetry_number": 1}, "H2O": {"spin": "singlet", "reacting_bonds": ["O–H 0.96 Å, order 1.00"], "dipole_D": 2.05, "symmetry_number": 2}}, "reaction_enthalpy_at_298_K_kJ_mol": {"ωB97M-V": -67.4, "PW6B95-D3(BJ)": -67.8, "PBE0-D3(BJ)": -69.9, "r²SCAN-D4": -76.0, "range": "8.6 kJ/mol, 12% of their mean size", "signs": "agree"}, "of_which_zero_point_kJ_mol": -5.6, "reaction_entropy_at_298_K_J_mol_K": 10.1, "ωB97M-V_reaction_free_energy_at_1_bar_kJ_mol": {"100 °C": -71.4, "200 °C": -73.0, "300 °C": -74.7, "400 °C": -76.5}, "paths": [{"whole_spin": "doublet", "tries": 224, "path": "The lowest found. A lower one may exist.", "stages": [{"saddle_between": "the reactants' complex and the products' complex, by descents on the potential, whose saddle is like this one", "imaginary_mode_cm-1": "1044i", "enthalpy_over_the_free_reactants_at_298_K_kJ_mol": {"ωB97M-V": -8.6, "PW6B95-D3(BJ)": -19.2, "PBE0-D3(BJ)": -20.9, "r²SCAN-D4": -33.1, "range": "24.5 kJ/mol, 120% of their mean size", "signs": "agree"}, "of_which_zero_point_kJ_mol": -4.1, "entropy_at_298_K_J_mol_K": -152.6, "parting": ["C–H 1.22 Å, order 0.68"], "forming": ["O–H 1.31 Å, order 0.39"], "charge_on_the_first_reactants_atoms_e": 0.14, "spin_on_them": 0.39, "structure_Å": "Ru 0.00 0.00 0.00; C -2.24 -2.55 -1.51; H -2.95 -3.29 -1.91; H -2.80 -1.48 -1.71; H -2.16 -2.62 -0.42; C -0.91 -2.54 -2.22; H -0.45 -3.54 -2.14; H -1.07 -2.36 -3.30; C 0.08 -1.51 -1.70; C 0.11 -0.18 -2.22; H -0.60 0.11 -2.99; C 1.08 0.75 -1.76; H 1.07 1.77 -2.15; C 2.03 0.37 -0.77; H 2.74 1.11 -0.39; C 1.98 -0.92 -0.20; H 2.67 -1.20 0.59; C 0.99 -1.84 -0.66; H 0.92 -2.83 -0.19; C -1.53 1.28 0.72; H -2.22 1.82 0.07; C -1.79 -0.07 1.14; H -2.69 -0.60 0.82; C -0.72 -0.65 1.90; H -0.80 -1.73 2.08; C -0.08 0.14 3.04; H -0.74 0.11 3.93; H 0.85 -0.37 3.34; C 0.20 1.58 2.59; H -0.31 2.31 3.25; H 1.28 1.80 2.66; C -0.26 1.77 1.15; H 0.06 2.72 0.70; O -3.14 -0.23 -1.92; H -2.37 0.15 -1.44"}], "lowest_complexes_found": [{"what": "the reactants' complex", "enthalpy_over_the_free_reactants_at_298_K_kJ_mol": {"signs": "agree"}, "entropy_at_298_K_J_mol_K": -116.5, "parting": ["C–H 1.10 Å, order 0.97"], "forming": ["O–H 3.10 Å, order 0.00"], "other_bonds_between_the_two": ["Ru–O 1.95 Å, order 0.83"], "charge_on_the_first_reactants_atoms_e": 0.31, "spin_on_them": 0.96}]}], "rates": {"°C": [100, 200, 300, 400], "log10_rate_constant_cm3_per_molecule_and_s": {"ωB97M-V": [-13.2, -13.3, -13.3, -13.2], "PW6B95-D3(BJ)": [-11.7, -12.1, -12.3, -12.4], "PBE0-D3(BJ)": [-11.5, -11.9, -12.1, -12.3], "r²SCAN-D4": [-9.9, -10.6, -11.0, -11.3], "range": [3.3, 2.7, 2.3, 1.9]}, "ωB97M-V_log10_chance_per_collision": [-3.9, -4.0, -4.1, -4.1], "ωB97M-V_limited_at_300_°C_by": "a saddle", "ωB97M-V_tunnelling_factor_at_the_highest_saddle": [1.0, 1.0, 1.0, 1.0]}, "doubts": ["Some of these results are doubtful; see the notes after them."], "notes_on_the_results": {"doubts": ["Its highest saddle lies below the free reactants in electronic energy, where transition-state theory overstates the rate. No barrier was sought on the way into the complex before it."]}, "run_times": ["search over shapes, conformers and spins, with the learned potential OrbMol-v2, 2 runs (32 to 33 atoms): 204 to 227 s each on 16 vCPUs (AMD EPYC).", "ωB97X-D3(BJ) relaxations and vibrations, and single points in four functionals, in PySCF, 2 runs (32 to 33 atoms): 4,570 to 7,515 s each on 16 vCPUs (AMD EPYC, Intel Xeon).", "search over shapes, conformers and spins, with the learned potential OrbMol-v2, 2 runs (2 to 3 atoms): 9 to 13 s each on 4 vCPUs (Intel Xeon).", "ωB97X-D3(BJ) relaxations and vibrations, and single points in four functionals, in PySCF, 2 runs (2 to 3 atoms): 7 to 18 s each on 4 vCPUs (AMD EPYC).", "search for a reaction's path, with the learned potential OrbMol-v2, 2 runs (35 atoms): 1,501 to 1,628 s each on 16 vCPUs (AMD EPYC).", "ωB97X-D3(BJ) saddle search and vibrations, and single points in four functionals, in PySCF (35 atoms): 13,374 s on 16 vCPUs (AMD EPYC).", "ωB97X-D3(BJ) relaxation of a complex, its vibrations, and single points in four functionals, in PySCF (35 atoms): 11,453 s on 16 vCPUs (AMD EPYC)."]}